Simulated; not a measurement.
{"film": "amorphous In–W oxide (In:W = 5:1)", "defect": "one H in an oxygen vacancy", "series": "Single H atoms in oxygen vacancies in amorphous In–W oxide (In:W = 5:1), from site to site", "method": "Plane-wave PAW DFT in our DFT code, at the one k-point (¼, ¼, ¼) and at the film's own fixed lattice. r²SCAN found the structures, with the middle of a smooth cutoff at 330 eV in the searches and then at 540 eV. HSE06, DD-PBE0 and HISS are single points at those structures, at 510 eV. DD-PBE0 has 1/ε∞ = 0.258 of exact exchange, by the film's calculated ε∞, and HISS is a double range-separated hybrid. An even number of electrons was relaxed without spin, and then tested for a lower magnetic state in r²SCAN, but in the hybrids' single points only at saddles with a narrow gap, and where W has about a fifth or more of r²SCAN's highest filled level. \"HSE06, relaxed\" is no single point, but has each structure converged again in HSE06. At each charge DFT relaxed starting structures about the site, and for a full shell that stayed there a learned potential proposed more. The lowest form at the site was taken, which needn't be the lowest in the cell. Where hops were searched, it then settled, step by step, into any lower minimum that it reaches with its electrons kept, either over less than 0.2 eV or, if that minimum is no hop away, by a way no higher than its lowest hop. Values are for the settled form unless they say otherwise. No search was made for single electrons on one or two W ions, which r²SCAN may not hold. Only forms with the H on metal were searched, and a hydroxyl beside trapped electrons may lie lower, as one did by 1.1 eV in r²SCAN in a cell of amorphous SnO₂. Further electrons count as the defect's if a metal within 4.2 Å of the H has a good share of them, so their trap may be a new bond beside it. Some starts at −1 moved metals, an O or the H by 1 to 3 Å to make room for one, and how fast such a form arises is unknown. The learned potential followed up only the first round of those starts, and only where that gave a new or lower form. A hop moves an O or H by over 1.5 Å to another site, or changes what an H is bonded to. It keeps any trapped electrons at every minimum and saddle on its way, and in r²SCAN has a barrier back of at least 0.15 eV. Its barrier is r²SCAN's highest saddle over the start, with no zero-point energy or correction for images. Where it has several, those within 0.1 eV of that one were tested too, and some lower ones, as where its prefactor is large. Its rate adds the waiting time over any of them that lengthens the wait by a quarter or more in some method. An untested one may still be the slowest. A rate is along that one way, and counts no time in any minimum but the start. A hop's end may fall further. A single hop may be undone, so these aren't the activation energies of diffusion. Climbing-image nudged elastic bands (NEBs) ran towards the likeliest neighbouring minima. A saddle was sought at each hump, and any that converged was relaxed down both sides, until saddles, or NEBs with no hump, joined the two ends, or a few rounds had run. The lowest hops found are given, with each sort of end in turn. Rates are from harmonic transition-state theory with quantum modes and no thermal expansion, times Skodje and Truhlar's tunnelling factor for a parabolic barrier. A prefactor is one saddle's rate divided by exp(−barrier/kT), so it includes the zero-point energy, which the barrier leaves out. Every method's rate has r²SCAN's prefactor, in which any other mode within 15 cm⁻¹ of zero counts as 15. The modes are the whole cell's, at the lower cutoff. Structures and charges are r²SCAN's. A metal counts as bonded to O and to H within 2.65 and 2.45 Å for In and 2.55 and 2.25 Å for W. A bond to O is broken or made if it passes that by 0.15 Å on both sides. Coordinates are in Å from the O, the vacant site, the H or the middle of two H.", "film's_making": "The film is modelled by 6 cubic and periodic cells of 165 atoms, with no surface and no hydrogen of their own. They're fully oxidised (In at +3, W at +6), so no cation dopes them, and they have no carriers. A learned potential cooled each from a melt, at 30 K/ps from 1,900 to 700 K, at no pressure. Its cations began mixed at random, and cells so small can't show whether they would separate. r²SCAN relaxed the cells to zero pressure, though a cube keeps a shear stress, mostly of 1 to 2 GPa, and aged them: it put a vacancy (neutral, and +2) or a proton at each O, or a hydride beside each metal atom, relaxed, undid that and relaxed again, and kept forms that were over 0.04 eV lower with no O–O or metal–metal bond. A wider search can still find lower ones. A sputtered or ALD film isn't made so, and its structure may differ.", "known_errors": "A random sample of defects was repeated, across some tens of amorphous oxides of In or Sn with various other cations. At the same structures, 55 r²SCAN barriers differed in VASP by 0.04 eV (root mean square; 5% of their mean). Against the RPA at the same structures, 227 barriers differed by 14% of their mean in r²SCAN, 8% in HSE06, 7% in DD-PBE0 and 18% in HISS (root mean squares). On average r²SCAN's were 7% lower, and HISS's 7% higher. The following tests are of the same methods in amorphous In–Ga–Zn oxides, and not in this film. At 34 sites r²SCAN's search was repeated with twice the effort and another seed. Of their 50 lowest barriers, 37 stayed within 0.05 eV. The rest moved by a median of 24%, and three several-fold, mostly as the defect began in another form. At the full cutoff and with opposite finite differences, 12 hops' r²SCAN prefactors moved by 0.08 of a decade (root mean square; 20%), but the harmonic approximation itself wasn't tested. Converged again in cells eight times as large, in r²SCAN at the lower cutoff, 61 barriers moved by 0.10 eV (root mean square; 12% of their mean), and most where the defect rearranges the film widely. Nine more had saddles whose filled level lay over r²SCAN's conduction edge or within 0.3 eV of it, and at least four of those ionised. Even with their electrons kept at the defect, the nine fell by 25% on average (17% in HSE06 at those structures), and two by over 75%.", "lab_check": "Nothing that this method gives for defects in this film has been checked against measurements. Against six measured amorphous oxides with Sn or Mg, HSE06's gaps were on average 31% too narrow, and HISS's and DD-PBE0's 12 and 15% off (root mean squares). What follows is of the same method in oxides of In, Ga and Zn alone. We found no measured barrier or rate that is known to be this defect's, so these values are unchecked. Models of films' anneals and transistors' drift that were built on like calculations have missed their tests against measurements.", "cell": {"atoms": "In50 W10 O105", "side_Å": 13.17, "film's_density_g/cm³": 6.73}, "site": "cell 5, site 77 (InW2), an O that was chosen at random, apart from its cell's others", "charges": [{"charge": "+1", "start": {"vacant_O_site_in_the_perfect_film": {"its_metals_(and_how_many_O_each_has)": "W at 1.79 Å (4 O), W at 2.07 Å (6 O), In at 2.56 Å (7 O)", "Bader_charge_e": -1.15, "electron's_potential_energy_over_the_mean_at_O_eV": -1.31}, "hydrogen_is": "H on metal", "hydrogen": [{"nearest_O_Å": 2.238, "its_metals": "W at 1.84 Å (5 O), W at 1.90 Å (4 O)", "Bader_charge_e": -0.48}]}, "search": "55 relaxations at neighbouring places, 37 NEBs and 54 saddles", "ionising": "It can give electrons to the conduction band, as it becomes a hydroxyl. In r²SCAN the lowest such way found has its top 1.69 eV over the start. That is only an upper bound, and has no rate, since the band lies well over its true edge at this k-point.", "hops": [{"hop": "H moves among the metals", "saddles_on_the_way": 1, "H_moves_Å": [2.65], "film's_change": {"furthest_move": "O by 1.80 Å", "move_over_0.5_Å": "3 O", "bonds_broken": "1 In–O", "bonds_made": "1 W–O"}, "saddle": {"its_unstable_mode_moves_most": "O", "hydrogen": [{"nearest_O_Å": 2.153, "its_metals": "W at 1.67 Å (4 O)", "Bader_charge_e": -0.24}], "moving_O's_metals": "W at 1.75 Å (5 O)", "imaginary_wavenumber_cm⁻¹": 60}, "end": {"hydrogen_is": "H on metal", "hydrogen": [{"nearest_O_Å": 2.134, "its_metals": "W at 1.71 Å (5 O)", "Bader_charge_e": -0.34}]}, "end_over_the_start_eV": {"r²SCAN": 0.56, "HSE06": 0.59, "DD-PBE0": 0.58, "HISS": 0.59, "HSE06, relaxed": 0.6}, "barrier_eV": {"DD-PBE0": 0.7, "HSE06, relaxed": 0.7}, "barrier's_range_across_methods": {"eV": 0.04, "percent_of_their_mean": 6}, "zero-point_change_eV": 0.02, "rates": {"100 °C": {"prefactor_THz": 6.7, "log10_of_the_rate_per_second": {"r²SCAN": 2.8, "HSE06": 3.3, "DD-PBE0": 3.3, "HISS": 3.1, "HSE06, relaxed": 3.4}, "range_in_decades": 0.5, "H's_rate_over_D's": 0.9}, "250 °C": {"prefactor_THz": 8.2, "log10_of_the_rate_per_second": {"r²SCAN": 5.8, "HSE06": 6.1, "DD-PBE0": 6.2, "HISS": 6.0, "HSE06, relaxed": 6.2}, "range_in_decades": 0.4, "H's_rate_over_D's": 0.9}, "400 °C": {"prefactor_THz": 9.2, "log10_of_the_rate_per_second": {"r²SCAN": 7.4, "HSE06": 7.7, "DD-PBE0": 7.7, "HISS": 7.6, "HSE06, relaxed": 7.7}, "range_in_decades": 0.3, "H's_rate_over_D's": 0.9}}}, {"hop": "from H on metal to a hydroxyl", "saddles_on_the_way": 4, "H_moves_Å": [2.37], "film's_change": {"furthest_move": "O by 1.17 Å", "move_over_0.5_Å": "13 O, 1 In and 1 W", "bonds_broken": "3 In–O and 1 W–O", "bonds_made": "5 In–O and 1 W–O"}, "saddle": {"its_unstable_mode_moves_most": "H", "hydrogen": [{"nearest_O_Å": 1.33, "next_O_Å": 2.38, "between_those_O_Å": 2.82, "nearest_O's_metals": "In at 2.16 Å (5 O), In at 2.22 Å (6 O), In at 2.23 Å (6 O)", "its_metals": "W at 1.92 Å (4 O), In at 2.36 Å (6 O)", "Bader_charge_e": 0.06}], "imaginary_wavenumber_cm⁻¹": 1300}, "end": {"hydrogen_is": "a hydroxyl", "hydrogen": [{"nearest_O_Å": 0.975, "next_O_Å": 1.92, "between_those_O_Å": 2.64, "nearest_O's_metals": "In at 2.22 Å (6 O), In at 2.23 Å (5 O), In at 2.38 Å (6 O)", "Bader_charge_e": 0.57}], "trapped_electrons": {"of_the_highest_filled_level": "W with 4 O has 37% (and gains 0.68 e), W with 5 O has 16% (and gains 0.31 e)", "closest_of_those_metals": "W–W at 3.24 Å, against 3.64 in the perfect film"}}, "end_over_the_start_eV": {"r²SCAN": 0.68, "HSE06": 0.57, "DD-PBE0": 0.56, "HISS": 0.53, "HSE06, relaxed": 0.59}, "barrier's_range_across_methods": {"eV": 0.15, "percent_of_their_mean": 9}, "zero-point_change_eV": -0.09, "rates": {"100 °C": {"prefactor_THz": 830.0, "log10_of_the_rate_per_second": {"r²SCAN": -5.3, "HSE06": -5.5, "DD-PBE0": -5.7, "HISS": -7.3, "HSE06, relaxed": -5.9}, "range_in_decades": 2.0, "H's_rate_over_D's": 4.4}, "250 °C": {"prefactor_THz": 230.0, "log10_of_the_rate_per_second": {"r²SCAN": -0.1, "HSE06": -0.2, "DD-PBE0": -0.3, "HSE06, relaxed": -0.5}, "range_in_decades": 1.4, "H's_rate_over_D's": 2.3}, "400 °C": {"prefactor_THz": 150.0, "log10_of_the_rate_per_second": {"r²SCAN": 3.0, "HSE06": 2.8, "DD-PBE0": 2.8, "HISS": 1.9, "HSE06, relaxed": 2.6}, "range_in_decades": 1.1, "H's_rate_over_D's": 1.9}}}, {"hop": "from H on metal to a hydroxyl", "saddles_on_the_way": 1, "H_moves_Å": [2.2], "film's_change": {"furthest_move": "O by 0.34 Å"}, "saddle": {"its_unstable_mode_moves_most": "H", "hydrogen": [{"nearest_O_Å": 1.254, "next_O_Å": 2.23, "between_those_O_Å": 3.14, "nearest_O's_metals": "W at 1.91 Å (5 O), In at 2.43 Å (6 O)", "Bader_charge_e": 0.08}], "imaginary_wavenumber_cm⁻¹": 1466}, "end": {"hydrogen_is": "a hydroxyl", "hydrogen": [{"nearest_O_Å": 0.969, "next_O_Å": 2.12, "between_those_O_Å": 2.91, "nearest_O's_metals": "W at 2.08 Å (5 O), In at 2.39 Å (6 O)", "Bader_charge_e": 0.6}], "trapped_electrons": {"of_the_highest_filled_level": "W with 4 O has 25% (and gains 0.49 e), W with 5 O has 23% (and gains 0.45 e)", "closest_of_those_metals": "W–W at 3.25 Å, against 3.64 in the perfect film"}}, "end_over_the_start_eV": {"r²SCAN": 0.66, "HSE06": 0.57, "DD-PBE0": 0.57, "HISS": 0.6, "HSE06, relaxed": 0.59}, "barrier_eV": {"HSE06": 1.58, "DD-PBE0": 1.6, "HISS": 1.79, "HSE06, relaxed": 1.6}, "barrier's_range_across_methods": {"eV": 0.24, "percent_of_their_mean": 15}, "zero-point_change_eV": -0.1, "rates": {"100 °C": {"prefactor_THz": 750.0, "log10_of_the_rate_per_second": {"r²SCAN": -6.1, "HSE06": -6.5, "DD-PBE0": -6.8, "HISS": -9.3, "HSE06, relaxed": -6.7}, "range_in_decades": 3.2, "H's_rate_over_D's": 7.8}, "250 °C": {"prefactor_THz": 110.0, "log10_of_the_rate_per_second": {"r²SCAN": -0.9, "HSE06": -1.2, "DD-PBE0": -1.4, "HISS": -3.2, "HSE06, relaxed": -1.4}, "range_in_decades": 2.3, "H's_rate_over_D's": 2.7}, "400 °C": {"prefactor_THz": 61.0, "log10_of_the_rate_per_second": {"r²SCAN": 2.2, "HSE06": 2.0, "DD-PBE0": 1.8, "HISS": 0.4, "HSE06, relaxed": 1.8}, "range_in_decades": 1.8, "H's_rate_over_D's": 2.1}}}]}], "note_on_the_runs": "A run of rough relaxations has up to four, with the time of all and the steps of the longest.", "run_times": ["rough r²SCAN relaxations of a search, in our DFT code, 18 runs (165 atoms): 470 to 2,372 s each on 4 vCPUs (AMD EPYC, AMD EPYC 9755, Intel Xeon).", "rough r²SCAN bands, with their saddles and descents, in our DFT code, 37 runs (165 atoms): 496 to 16,224 s each on 4 vCPUs (AMD EPYC, AMD EPYC 9755, Intel Xeon).", "r²SCAN saddle search and single point, in our DFT code, 4 runs (165 atoms): 393 to 2,035 s each on 8 vCPUs (AMD EPYC, Intel Xeon).", "single points in HSE06, DD-PBE0, HISS, with the search for lower states, in our DFT code, 6 runs (165 atoms): 56 to 254 s each on one H100.", "HSE06 saddle search and single point, in our DFT code, 3 runs (165 atoms): 51 to 60 s each on one H100.", "r²SCAN relaxation and single point, in our DFT code, 3 runs (165 atoms): 299 to 1,870 s each on 8 vCPUs (AMD EPYC, Intel Xeon).", "HSE06 relaxation and single point, in our DFT code, 3 runs (165 atoms): 25 to 29 s each on one H100.", "the whole cell's rough r²SCAN force constants, by finite differences, in our DFT code, 4 runs (165 atoms): 170 to 215 s each on one H100."]}